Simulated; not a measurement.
{"formula": "Fr3Te2Se2", "space_group": "P-1", "property": "orbital make-up of the electronic states", "method": {"name": "r²SCAN+rVV10, with Löwdin's projections of the states", "program": "our DFT code", "known_error": "In our tests on 61 crystals, our DFT code and VASP agreed within 0.05 eV on a centre and 1 point on a share nine times in ten, but another choice of orbitals often changes a share by 10 to 60% of itself, and typically moves a centre by 0.1 eV, or by 0.3 for an early metal's d and 0.7 for a metal's p."}, "notes": ["Our DFT code projects the states on free atoms' orbitals, made orthogonal by Löwdin's method, and our own script averages over energy, so counts and shares are approximate.", "A shell's centre is the mean energy of the middle 80% of its filled states, over all its element's atoms, and its marks are the means around their 10% and 90% points. Its count includes its share of the bonds, so a formally empty shell has one too.", "Energies are from the Fermi level, and states are counted down to −17 eV. A shell may have gaps between its marks, so its centre is a mean and needn't be a level. Weight in a distant band can pull a mark far out, and the centre too.", "Densities of states are of both spins, and are converged to about 5%, except beside narrow peaks and in dips. Those at the Fermi level are averaged over about 0.1 eV, so beside a steep edge they take in its tail.", "The empty d shell of Fr isn't projected on, though those of Ca, Sr and Ba are. So the other atoms' figures take in part of that weight, and can read up to about a fifth higher than they would beside one of those three.", "The rest of the states lies in shells that aren't named, such as most elements' outer s, or in no orbital, as between the atoms. Most metals' empty p shells aren't projected on, so their neighbours' counts and shares take in part of that weight.", "These states are calculated without spin–orbit coupling, which would split Se 4p and Te 5p.", "The remaining notes are on the crystal's structure and ground state.", "Nearly all the compounds of Fr from which the hull is built are copies of like elements' compounds, so a missing competing phase is likelier than usual."], "values": {"filled_shells": {"Te 5s": {"electrons_per_atom": 1.9, "centre_eV": -10.63, "lower_mark_eV": -12.1, "upper_mark_eV": -7.4}, "Te 5p": {"electrons_per_atom": 4.5, "centre_eV": -1.99, "lower_mark_eV": -4.9, "upper_mark_eV": -0.4}, "Se 4p": {"electrons_per_atom": 4.7, "centre_eV": -1.88, "lower_mark_eV": -4.6, "upper_mark_eV": -0.2}}, "states_at_the_fermi_level_per_eV_per_atom": 0.6, "mean_states_per_eV_per_atom_in_ranges_from_the_fermi_level": {"−1.5 to 0 eV": 0.69, "−0.3 to 0 eV": 1.21, "0 to 0.3 eV": 0.22, "0 to 1.5 eV": 0.098}, "shares_at_the_fermi_level_percent": {"Se 4p": 59, "Te 5p": 36, "the rest": 5}, "states_at_the_fermi_level_per_eV_per_atom_of_its_element": {"Te 5s": 0.01, "Te 5p": 0.75, "Se 4p": 1.23}}, "structure": {"cell": {"a": 5.368, "b": 6.348, "c": 9.499, "alpha": 95.02, "beta": 90.1, "gamma": 76.4}, "sites": [["Fr", "1a", 0, 0, 0], ["Fr", "2i", 0.1846, 0.4573, 0.3039], ["Te", "2i", 0.2499, 0.9823, 0.5592], ["Se", "2i", 0.3836, 0.3949, 0.9301]], "relaxed_in": "r²SCAN+rVV10", "starting_structure": "a guess, made by putting other elements into another crystal's structure, with its cell estimated from like compounds, by learned potentials and a fit to DFT's volumes"}, "ground_state": {"method": "r²SCAN+rVV10", "program": "our DFT code", "energy_above_hull_meV_per_atom": 62, "magnetic_order": "none"}, "notes_on_the_results": {"notes": ["Within 1.5 eV of the Fermi level the density of states, per eV and atom and averaged over about 0.1 eV, is highest (1.38) at −0.25 eV. It stays above half of that from −0.58 to −0.03 eV. Unaveraged, it is under 0.002, as in a gap or a very light band, from about +1.27 to +1.67 eV."]}, "run_times": {"this_property": ["Our DFT code, r²SCAN+rVV10 single point with density of states (7 atoms, 168 k-points, 1,001-point k-mesh for the density of states): 3.8 min on 16 vCPUs (Intel Xeon)."]}}